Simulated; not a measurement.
{"series": "Ordered monolayers: R–COOH → RCOO* + ½ H₂; bare Pt(111); 3.00 molecules per nm²", "what_changes": "the tail", "about": "These values are gathered from the members' own records, and the series may have further members that aren't given here. A pair of members is compared in the methods that have both. The methods disagree on it if two put it in opposite orders, each by more than any stated margin, and it's otherwise too close to tell if one is within that margin. Signs are counted likewise. A percentage is null where the mean size is within the margin. Agreement between methods doesn't show that they're right.", "quantities": [{"quantity": "the energy of the equation, per molecule, in eV", "methods_and_checks": ["Plane-wave PAW DFT in VASP 6.6.1, at 0 K with no vibrations. rev-vdW-DF2 relaxed the structures, and r²SCAN+rVV10, optB88-vdW and BEEF-vdW are single points on those. These calculations missed our marks against measured monolayers, as their changes of work function are off by 69 to 87%, mostly too negative, and their energies are unchecked. A second, harder search of 55 random layers found a packing over 0.1 eV lower for 3 of them, by up to 0.3 eV (16%). It moved their changes of work function, which depend strongly on the packing, by about 0.14 eV (12%) on average, and by up to 1.6 eV."], "members": [{"member": "R = 1H,1H,2H,2H-perfluorohexyl", "rev-vdW-DF2": -0.67, "r²SCAN+rVV10": -0.95, "optB88-vdW": -0.98, "BEEF-vdW": -0.41}, {"member": "R = pentafluorophenyl", "note": "A ring has leant over, and binds the metal through its own carbons, so its values are unlike an upright layer's, which in BEEF-vdW is often the lower.", "rev-vdW-DF2": -0.57, "r²SCAN+rVV10": -0.9, "optB88-vdW": -0.7, "BEEF-vdW": 0.18}, {"member": "R = 1H,1H,2H,2H-perfluorodecyl", "rev-vdW-DF2": -0.91, "r²SCAN+rVV10": -1.32, "optB88-vdW": -1.47, "BEEF-vdW": -0.74}], "agreement": {"margin": 0.1, "all methods": {"on_each_member's_sign": {"agree": 2, "disagree": 1}, "on_each_pair's_order": {"agree": 2, "disagree": 0, "too_close_to_tell": 1}}, "r²SCAN+rVV10 against rev-vdW-DF2": {"on_each_member's_sign": {"agree": 3, "disagree": 0}, "on_each_pair's_order": {"agree": 2, "disagree": 0, "too_close_to_tell": 1}, "mean_difference": -0.34, "mean_absolute_difference_as_percent_of_the_mean_size": 47.4, "mean_absolute_difference_in_changes_between_members_as_percent_of_their_mean_size": 38.2}, "optB88-vdW against rev-vdW-DF2": {"on_each_member's_sign": {"agree": 3, "disagree": 0}, "on_each_pair's_order": {"agree": 2, "disagree": 0, "too_close_to_tell": 1}, "mean_difference": -0.333, "mean_absolute_difference_as_percent_of_the_mean_size": 46.5, "mean_absolute_difference_in_changes_between_members_as_percent_of_their_mean_size": 126.5}, "BEEF-vdW against rev-vdW-DF2": {"on_each_member's_sign": {"agree": 2, "disagree": 1}, "on_each_pair's_order": {"agree": 2, "disagree": 0, "too_close_to_tell": 1}, "mean_difference": 0.393, "mean_absolute_difference_as_percent_of_the_mean_size": 54.9, "mean_absolute_difference_in_changes_between_members_as_percent_of_their_mean_size": 170.6}}}, {"quantity": "the change of work function, in eV", "methods_and_checks": ["Plane-wave PAW DFT in VASP 6.6.1, at 0 K with no vibrations. rev-vdW-DF2 relaxed the structures, and r²SCAN+rVV10, optB88-vdW and BEEF-vdW are single points on those. These calculations missed our marks against measured monolayers, as their changes of work function are off by 69 to 87%, mostly too negative, and their energies are unchecked. A second, harder search of 55 random layers found a packing over 0.1 eV lower for 3 of them, by up to 0.3 eV (16%). It moved their changes of work function, which depend strongly on the packing, by about 0.14 eV (12%) on average, and by up to 1.6 eV."], "members": [{"member": "R = 1H,1H,2H,2H-perfluorohexyl", "rev-vdW-DF2": -0.08, "r²SCAN+rVV10": -0.07, "optB88-vdW": -0.04, "BEEF-vdW": 0.08}, {"member": "R = pentafluorophenyl", "note": "A ring has leant over, and binds the metal through its own carbons, so its values are unlike an upright layer's, which in BEEF-vdW is often the lower.", "rev-vdW-DF2": 0.23, "r²SCAN+rVV10": 0.25, "optB88-vdW": 0.29, "BEEF-vdW": 0.45}, {"member": "R = 1H,1H,2H,2H-perfluorodecyl", "rev-vdW-DF2": -0.06, "r²SCAN+rVV10": -0.04, "optB88-vdW": -0.01, "BEEF-vdW": 0.11}], "agreement": {"margin": 0.3, "all methods": {"on_each_member's_sign": {"agree": 0, "disagree": 0, "too_close_to_tell": 3}, "on_each_pair's_order": {"agree": 1, "disagree": 0, "too_close_to_tell": 2}}, "r²SCAN+rVV10 against rev-vdW-DF2": {"on_each_member's_sign": {"agree": 0, "disagree": 0, "too_close_to_tell": 3}, "on_each_pair's_order": {"agree": 1, "disagree": 0, "too_close_to_tell": 2}, "mean_difference": 0.0167, "mean_absolute_difference_as_percent_of_the_mean_size": null, "mean_absolute_difference_in_changes_between_members_as_percent_of_their_mean_size": null}, "optB88-vdW against rev-vdW-DF2": {"on_each_member's_sign": {"agree": 0, "disagree": 0, "too_close_to_tell": 3}, "on_each_pair's_order": {"agree": 1, "disagree": 0, "too_close_to_tell": 2}, "mean_difference": 0.05, "mean_absolute_difference_as_percent_of_the_mean_size": null, "mean_absolute_difference_in_changes_between_members_as_percent_of_their_mean_size": null}, "BEEF-vdW against rev-vdW-DF2": {"on_each_member's_sign": {"agree": 0, "disagree": 0, "too_close_to_tell": 3}, "on_each_pair's_order": {"agree": 1, "disagree": 0, "too_close_to_tell": 2}, "mean_difference": 0.183, "mean_absolute_difference_as_percent_of_the_mean_size": null, "mean_absolute_difference_in_changes_between_members_as_percent_of_their_mean_size": null}}}]}